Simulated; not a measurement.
{"property": "binding of a point defect to a dislocation", "host": "Rh", "host_structure": "fcc", "dislocation": "1/2⟨110⟩ 60° dislocation", "burgers_vector": "1/2⟨110⟩, 2.67 Å long", "line": "⟨110⟩", "glide_plane": "{111}", "defect": "Sb in place of Rh", "series": ["Substitutes for Rh, and its vacancy, at the 1/2⟨110⟩ 60° dislocation in Rh, by defect", "Sb in place of Rh at the dislocations of Rh, by dislocation", "Substitutional Sb at the 1/2⟨110⟩ 60° dislocation in fcc elements, by host"], "definition": "The defect's energy in the perfect crystal less that at its best place found at the core, each over the same cell without it, so that a positive value means attraction. The defect is defined by the atoms added and removed, and may take any shape.", "cell": "A periodic cell of 630 atoms, 8.0 Å long along the line, has two straight dislocations of opposite sign. Each lies 24 Å from the nearest other, and the cell was strained to cancel its mean normal stresses across the line, which leaves shear stresses of up to 1.8 GPa. Like dislocations repeat every 41 Å on a glide plane, which makes a split or spread core narrower than a lone one. One dislocation takes the defect.", "method": "Plane-wave PAW DFT in our DFT code, at 0 K, with no vibrations or spin–orbit coupling. Every run has a cutoff of 330 eV (the middle of its fade, and below the program's default for many elements), with our DFT code's larger frozen core for Rh, and Gaussian smearing of 0.25 eV. PBEsol relaxed the structures, at its own lattice. The values in r²SCAN and RPBE are single points on those, scaled to each one's own volume. Each supercell's energy follows our DFT code's search for lower electronic states, magnetic ones included. The reference is a perfect supercell of 243 atoms with the same length along the line. Forces are under 0.02 eV/Å, with the atoms over 11 Å across the line from the defect held, on a 1×1×2 k-mesh that is shifted by a quarter step. Half-shifted meshes of 2×3×8 and 3×3×8 in the two cells, run from the same moments with no new search, change PBEsol's binding by +0.04 eV, which is added to each method's value. They also decide between places within 0.08 eV.", "search": "At the core the learned potential PET-MAD made 42 relaxations, from unlike sites and from random leaps. DFT relaxed 5 structures: the lowest of those and some sites picked for their strain or bonding. The perfect crystal was searched likewise, with 1 in DFT.", "known_errors": "This kind of calculation narrowly missed its check against measurements. r²SCAN gave 9 of 13 bindings within a factor of 1.5 (median error 18%), while H in Al, N in Fe, O in Ta and Ag in Al were 36 to 70% too weak. Differences between like cases had 13 of 16 signs right, but a median error of 53%, where 50% was allowed. That covers only the hosts Al, Fe, Ni, Cu, Ag, Ta and W. In a test with embedded-atom potentials, this cell bound a vacancy 15% more strongly in Al and 26% more strongly in Cu than a cell over twice as wide. In 5 DFT repeats, a line at least half as long again changed the binding by 0.015 eV (3%) on average. In 11 random cases, a search twice as wide and from another seed changed none by over 0.03 eV (3%). On nine bindings in Al, Cu, Mo and W, eight of them in smaller cells, r²SCAN in VASP differed by 0.012 eV (2%) on average, and by at most 0.035 eV (9%). On 27 in Al, Nb and Ta it differed by 0.029 eV (4%) on average, and most for Fe, whose moments differed too: by 0.12 eV (14%) in Ta, and by 0.23 eV in Nb, where our DFT code found no binding. In 58 tests of r²SCAN, PBEsol and RPBE on small cells, these settings gave forces within 0.5% of those at 600 eV with the default cores.", "binding_energy_eV": {"PBEsol": 0.65, "r²SCAN": 0.58, "RPBE": 0.55}, "agreement": "All find attraction. They span 0.10 eV, or 17% of their mean size.", "by_place": {"about": "PBEsol's binding at each unlike place that it relaxed, on the relaxations' mesh, plus the finer meshes' change of the best place's binding. So the other rows can be 0.1 eV off.", "columns": ["x from the core's middle (Å)", "y", "the clean site's volume (% over the crystal's)", "nearest atoms", "binding (eV)"], "rows": [[-2.7, 1.3, 7.3, "13 Rh at 2.62–3.27 Å", 0.65], [-3.6, 3.4, 4.4, "12 Rh at 2.65–2.92 Å", 0.61], [6.0, -0.8, -0.8, "11 Rh at 2.54–2.78 Å", 0.15], [3.1, -11.9, -0.2, "12 Rh at 2.69–2.74 Å", 0.0, "between the dislocations"], [-4.4, -3.1, -3.2, "12 Rh at 2.62–2.79 Å", -0.24]]}, "structures_in_PBEsol": {"about": "Of the main states. Atoms are given in Å from the guest, with z along the line, and at the core y normal to {111}. The crystal's nearest neighbours are 2.67 Å apart. A Löwdin charge depends on its basis, and suits only a comparison of the two places.", "clean_core": {"atoms_unlike_the_crystal's_by_common_neighbour_analysis_in_2.67_ang_of_line": {"hcp": 7, "other": 3}}, "at_the_core": {"ang_from_the_core's_middle": 3.0, "side": "away from the extra half-plane (stretched)", "clean_site's_Voronoi_volume_percent_over_the_crystal's": 7.3, "nearest_atoms": "13 Rh at 2.62–3.27 Å", "ang_off_its_site": 0.03, "host_atoms_that_moved_over_0.3_bonds": 0, "Lowdin_charge_e": 0.12, "moment_added_to_the_cell_muB": 0.0, "atoms": ["Sb 0.00 0.00 0.00", "Rh -0.19 -2.30 1.24", "Rh -0.91 2.15 -1.25", "Rh 0.02 -0.05 -2.67", "Rh 0.02 -0.03 2.69", "Rh 1.63 2.13 0.14", "Rh -0.20 -2.34 -1.45", "Rh -0.92 2.16 1.47", "Rh 2.56 -0.03 -1.33", "Rh 2.58 -0.03 1.38", "Rh -2.65 0.02 1.34", "Rh -2.67 0.01 -1.35", "Rh 2.02 -2.27 -0.13", "Rh -2.38 -2.24 -0.08", "Rh 1.58 2.10 -2.53", "Rh 1.59 2.10 2.82", "Rh 2.00 -2.26 2.55", "Rh -3.31 2.22 0.07"]}, "in_the_perfect_crystal": {"nearest_atoms": "12 Rh at 2.69–2.72 Å", "ang_off_its_site": 0.0, "host_atoms_that_moved_over_0.3_bonds": 0, "Lowdin_charge_e": 0.16, "moment_added_to_the_cell_muB": 0.0, "atoms": ["Sb 0.00 0.00 0.00", "Rh 0.00 0.00 -2.69", "Rh 0.00 0.00 2.69", "Rh -1.57 -2.22 0.00", "Rh 1.57 2.22 0.00", "Rh 0.79 -2.22 1.35", "Rh -0.79 2.22 -1.35", "Rh 0.79 -2.22 -1.36", "Rh -0.79 2.22 1.36", "Rh -2.36 0.00 1.35", "Rh 2.36 0.00 -1.35", "Rh 2.36 0.00 1.35", "Rh -2.36 0.00 -1.35", "Rh -1.55 -2.18 -2.67", "Rh 1.55 2.18 2.67", "Rh -1.54 -2.18 2.68", "Rh 1.54 2.19 -2.68", "Rh 3.09 -2.19 0.00", "Rh -3.09 2.19 0.00"]}}, "run_times": ["PBEsol relaxation of the host alone in the dipole's cell, with a search for lower electronic states, in our DFT code (630 atoms): 153 s on one H200.", "a search of a defect's sites and shapes, with the learned potential PET-MAD, 2 runs (243 to 630 atoms): 159 to 236 s each on 16 vCPUs (AMD EPYC).", "PBEsol relaxation of the defect in the dipole's cell, with a search for lower electronic states, in our DFT code, 5 runs (630 atoms): 134 to 157 s each on one H200.", "PBEsol single point of the host alone in the dipole's cell, on a finer mesh, in our DFT code (630 atoms): 138 s on one H200.", "PBEsol single point of the defect in the dipole's cell, on a finer mesh, in our DFT code (630 atoms): 195 s on one H100.", "PBEsol single point of the defect in the dipole's cell, on a finer mesh, in our DFT code (630 atoms): 116 s on one H200.", "r²SCAN single point of the defect in the dipole's cell, with a search for lower electronic states, in our DFT code (630 atoms): 232 s on one H200.", "r²SCAN single point of the host alone in the dipole's cell, with a search for lower electronic states, in our DFT code (630 atoms): 235 s on one H200.", "RPBE single point of the defect in the dipole's cell, with a search for lower electronic states, in our DFT code (630 atoms): 146 s on one H200.", "RPBE single point of the host alone in the dipole's cell, with a search for lower electronic states, in our DFT code (630 atoms): 135 s on one H200.", "PBEsol relaxation of the host alone in the perfect supercell, with a search for lower electronic states, in our DFT code (243 atoms): 627 s on 16 vCPUs (AMD EPYC).", "PBEsol relaxation of the defect in the perfect supercell, with a search for lower electronic states, in our DFT code (243 atoms): 948 s on 16 vCPUs (AMD EPYC).", "PBEsol single point of the host alone in the perfect supercell, on a finer mesh, in our DFT code (243 atoms): 26 s on one H100.", "PBEsol single point of the defect in the perfect supercell, on a finer mesh, in our DFT code (243 atoms): 30 s on one H200.", "r²SCAN single point of the defect in the perfect supercell, with a search for lower electronic states, in our DFT code (243 atoms): 1,442 s on 16 vCPUs (Intel Xeon).", "r²SCAN single point of the host alone in the perfect supercell, with a search for lower electronic states, in our DFT code (243 atoms): 1,103 s on 16 vCPUs (AMD EPYC).", "RPBE single point of the defect in the perfect supercell, with a search for lower electronic states, in our DFT code (243 atoms): 879 s on 16 vCPUs (AMD EPYC).", "RPBE single point of the host alone in the perfect supercell, with a search for lower electronic states, in our DFT code (243 atoms): 514 s on 16 vCPUs (AMD EPYC)."]}